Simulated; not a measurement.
{"series": "Ordered monolayers: R = pentafluorophenyl; bare Cu(111); 3.04 molecules per nm²", "what_changes": "the head", "about": "These values are gathered from the members' own records, and the series may have further members that aren't given here. A pair of members is compared in the methods that have both. The methods disagree on it if two put it in opposite orders, each by more than any stated margin, and it's otherwise too close to tell if one is within that margin. Signs are counted likewise. A percentage is null where the mean size is within the margin. Agreement between methods doesn't show that they're right.", "quantities": [{"quantity": "the energy of the equation, per molecule, in eV", "methods_and_checks": ["Plane-wave PAW DFT in VASP 6.6.1, at 0 K with no vibrations. rev-vdW-DF2 relaxed the structures, and r²SCAN+rVV10, optB88-vdW and BEEF-vdW are single points on those. These calculations missed our marks against measured monolayers, as their changes of work function are off by 69 to 87%, mostly too negative, and their energies are unchecked. A second, harder search of 55 random layers found a packing over 0.1 eV lower for 3 of them, by up to 0.3 eV (16%). It moved their changes of work function, which depend strongly on the packing, by about 0.14 eV (12%) on average, and by up to 1.6 eV."], "members": [{"member": "R–COOH → RCOO* + ½ H₂", "rev-vdW-DF2": -0.94, "r²SCAN+rVV10": -1.28, "optB88-vdW": -1.23, "BEEF-vdW": -0.7}, {"member": "R–PO(OH)₂ → RPO₃H* + ½ H₂", "rev-vdW-DF2": -1.6, "r²SCAN+rVV10": -1.95, "optB88-vdW": -1.92, "BEEF-vdW": -1.26}, {"member": "R–SH → RS* + ½ H₂", "rev-vdW-DF2": -1.39, "r²SCAN+rVV10": -1.74, "optB88-vdW": -1.56, "BEEF-vdW": -1.04}], "agreement": {"margin": 0.1, "all methods": {"on_each_member's_sign": {"agree": 3, "disagree": 0}, "on_each_pair's_order": {"agree": 3, "disagree": 0}}, "r²SCAN+rVV10 against rev-vdW-DF2": {"on_each_member's_sign": {"agree": 3, "disagree": 0}, "on_each_pair's_order": {"agree": 3, "disagree": 0}, "mean_difference": -0.347, "mean_absolute_difference_as_percent_of_the_mean_size": 26.5, "mean_absolute_difference_in_changes_between_members_as_percent_of_their_mean_size": 1.5}, "optB88-vdW against rev-vdW-DF2": {"on_each_member's_sign": {"agree": 3, "disagree": 0}, "on_each_pair's_order": {"agree": 3, "disagree": 0}, "mean_difference": -0.26, "mean_absolute_difference_as_percent_of_the_mean_size": 19.8, "mean_absolute_difference_in_changes_between_members_as_percent_of_their_mean_size": 22.7}, "BEEF-vdW against rev-vdW-DF2": {"on_each_member's_sign": {"agree": 3, "disagree": 0}, "on_each_pair's_order": {"agree": 3, "disagree": 0}, "mean_difference": 0.31, "mean_absolute_difference_as_percent_of_the_mean_size": 23.7, "mean_absolute_difference_in_changes_between_members_as_percent_of_their_mean_size": 16.7}}}, {"quantity": "the change of work function, in eV", "methods_and_checks": ["Plane-wave PAW DFT in VASP 6.6.1, at 0 K with no vibrations. rev-vdW-DF2 relaxed the structures, and r²SCAN+rVV10, optB88-vdW and BEEF-vdW are single points on those. These calculations missed our marks against measured monolayers, as their changes of work function are off by 69 to 87%, mostly too negative, and their energies are unchecked. A second, harder search of 55 random layers found a packing over 0.1 eV lower for 3 of them, by up to 0.3 eV (16%). It moved their changes of work function, which depend strongly on the packing, by about 0.14 eV (12%) on average, and by up to 1.6 eV."], "members": [{"member": "R–COOH → RCOO* + ½ H₂", "rev-vdW-DF2": 0.06, "r²SCAN+rVV10": -0.01, "optB88-vdW": 0.1, "BEEF-vdW": 0.21}, {"member": "R–PO(OH)₂ → RPO₃H* + ½ H₂", "rev-vdW-DF2": -0.03, "r²SCAN+rVV10": -0.12, "optB88-vdW": 0.0, "BEEF-vdW": 0.11}, {"member": "R–SH → RS* + ½ H₂", "rev-vdW-DF2": 0.24, "r²SCAN+rVV10": 0.19, "optB88-vdW": 0.3, "BEEF-vdW": 0.41}], "agreement": {"margin": 0.3, "all methods": {"on_each_member's_sign": {"agree": 0, "disagree": 0, "too_close_to_tell": 3}, "on_each_pair's_order": {"agree": 0, "disagree": 0, "too_close_to_tell": 3}}, "r²SCAN+rVV10 against rev-vdW-DF2": {"on_each_member's_sign": {"agree": 0, "disagree": 0, "too_close_to_tell": 3}, "on_each_pair's_order": {"agree": 0, "disagree": 0, "too_close_to_tell": 3}, "mean_difference": -0.07, "mean_absolute_difference_as_percent_of_the_mean_size": null, "mean_absolute_difference_in_changes_between_members_as_percent_of_their_mean_size": null}, "optB88-vdW against rev-vdW-DF2": {"on_each_member's_sign": {"agree": 0, "disagree": 0, "too_close_to_tell": 3}, "on_each_pair's_order": {"agree": 0, "disagree": 0, "too_close_to_tell": 3}, "mean_difference": 0.0433, "mean_absolute_difference_as_percent_of_the_mean_size": null, "mean_absolute_difference_in_changes_between_members_as_percent_of_their_mean_size": null}, "BEEF-vdW against rev-vdW-DF2": {"on_each_member's_sign": {"agree": 0, "disagree": 0, "too_close_to_tell": 3}, "on_each_pair's_order": {"agree": 0, "disagree": 0, "too_close_to_tell": 3}, "mean_difference": 0.153, "mean_absolute_difference_as_percent_of_the_mean_size": null, "mean_absolute_difference_in_changes_between_members_as_percent_of_their_mean_size": null}}}]}